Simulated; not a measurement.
{"material": "Cmcm TaB(001) on P6₃/mmc MoSe₂(0001)", "family": "metals on semiconductors and insulators", "design": {"substrate": "MoSe2", "film": "TaB", "fit": 1}, "method": "One abrupt interface between two stoichiometric slabs in vacuum, at 0 K, with the film strained to the substrate. Indices are on the axes of each space group's standard setting. Each crystal was relaxed beforehand in r²SCAN+rVV10 in VASP. The learned potential PET-MAD ranked its faces and endings, and with D3 chose the arrangement, and but for magnetic metals and some other magnets set the film's thinning and inner displacements and each slab's far face, which DFT holds as they are. r²SCAN+rVV10 in our DFT code (PAW, 480 eV, dipole correction) relaxed up to 6 Å on each side of the interface, and the same atoms of each slab alone, for up to three pairs of endings. The values are those of the pair with the highest work of separation less the cost of its two cuts, which is the potential's less what the bare slabs gain in DFT. Band edges are those of the unstrained bulk crystals in HSE06, plus any spin–orbit shift from r²SCAN in VASP, lined up by the atoms' potentials in each slab's middle, and followed to the interface along any field there.", "check_against_measurements": {"summary": "The barriers were compared with published measurements on 249 pairs, whatever face was measured and with a pair's two barriers related by its measured gap, and were 0.45 eV off for electrons and 0.53 for holes (root mean square), with the largest misses on wide gaps. Their differences between two substrates under one metal beat predicting none, though for electrons only narrowly without the gaps of over 5 eV, but those between two metals on one substrate didn't: they were 0.44 eV off against 0.38, though 70% of those measured at 0.2 eV or more had the right sign. The works were compared with those of 62 pairs, mostly from liquid drops on ceramics or glass and then raised by 28% (the median by which the solid metals' calculated surface energies exceed their liquids' measured surface tensions), and were 0.76 J/m² too high on average, most of all on nitrides, SiC and diamond, and their differences were worse than predicting none (1.04 against 0.54 J/m²). The dipole is unchecked. Where two metals' barriers were calculated to differ by 0.65 eV or more, the measured difference was typically a third of that, so a ranking of metals is the calculation's, and may not hold in real contacts. The 25 electron barriers that were calculated at 0.6 eV or less, with 1.5 eV or more for holes, were 0.5 eV too low on average. About a fifth of the library was added after this comparison: most of its magnets, ordered alloys and semimetals, every crystal of over 24 atoms, and those with Pr, Nd or a noble gas. Eleven electron barriers with those metals, seven of them Cr's, were then 0.77 eV off, or 0.43 without Cr on BN, which was 2.2 eV too low. Three more were stopped unfinished.", "properties": {"electron barrier": {"bar": "missed, with an error in a change of substrate of 0.63 eV, against a bar of 0.40 and 1.31 for predicting no change", "least_change_taken_as_resolved": "0.65 eV"}, "hole barrier": {"bar": "missed, with an error in a change of substrate of 0.80 eV, against a bar of 0.40 and 1.71 for predicting no change", "least_change_taken_as_resolved": "0.8 eV"}}, "failed": {"a barrier's change between two metals on one substrate": "an error of 0.44 eV, against a bar of 0.40 and 0.38 for predicting no change", "work of separation": "an error in a change of 1.04 J/m², against a bar of 0.45 and 0.54 for predicting no change"}}, "known_limit": "Against measurements of liquid metals on crystals with a gap, this method's works of separation did worse than predicting no change. They are those of ideal, clean faces, and can be many times the measured ones, above all on diamond, SiC and nitrides.", "warnings": ["Nothing tests how far the two crystals would react in time, or whether this interface could be grown. Other faces, endings or oxygen contents can give very different values."], "substrate": {"formula": "MoSe2", "space_group": "P6_3/mmc", "lattice_lengths_A": [3.31, 3.31, 13.126], "face": "(0001)", "cells_in_the_ending": 1, "outer_planes_before_relaxing": "Se, Mo at 1.7 Å", "on_the_relaxed_bare_face": "each element's outermost atom lies at a depth of 0.0 Å for Se and 1.7 Å for Mo", "hse06_gap_eV": 1.4, "r2scan_rvv10_gap_without_spin_orbit_coupling_eV": 1.0, "spin_orbit_coupling_included": true, "bare_ionisation_energy_eV": 5.4, "bare_electron_affinity_eV": 4.0}, "film": {"formula": "TaB", "space_group": "Cmcm", "lattice_lengths_A": [3.273, 8.664, 3.15], "face": "(001)", "cells_in_the_ending": 1, "outer_planes_before_relaxing": "TaB, TaB at 1.6 Å", "on_the_relaxed_bare_face": "each element's outermost atom lies at a depth of 0.0 Å for Ta and 0.0 Å for B", "note": "The lattice lengths are the unstrained crystal's, and the bare levels the strained film's.", "bare_work_function_eV": 3.66}, "fit": "4 cells of TaB(001) on 6 of MoSe₂(0001), with [100] along [11-20], in 56.9 Å² and 136 atoms; the film is strained by +1.1% and −0.7% in the plane and −0.1% along its normal", "values": {"electron_barrier_eV": 0.4, "hole_barrier_eV": 1.0, "work_of_separation_J_per_m2": 1.08, "shortest_distance_across_A": 2.63, "interface_dipole_eV": -0.73}, "standard_errors": {}, "definitions": {"electron_barrier_eV": "The substrate's conduction edge less the Fermi level.", "hole_barrier_eV": "The Fermi level less the substrate's valence edge.", "work_of_separation_J_per_m2": "The energy to part the interface into two relaxed slabs, with the film still strained.", "shortest_distance_across_A": "The shortest distance between an atom of the substrate and one of the film.", "interface_dipole_eV": "How far joining raises the film's levels against the substrate's, from where a common vacuum level puts them."}, "search": ["the learned potential PET-MAD, with D3's dispersion, relaxed 32 placings, and has a work of separation of 1.31 J/m² for this one", "MoSe₂ ends, before relaxing and in one cell of its face, in Se, Mo at 1.7 Å", "TaB ends, before relaxing and in one cell of its face, in TaB, TaB at 1.6 Å"], "other_endings": [], "bonding": "shortest distance across 2.63 Å (Ta–Se, the film's atom first); contacts within 1.17 times their covalent radii and 0.7 Å of both atoms' shortest: Ta–Se 12.3 per nm² at 2.63–3.00 Å", "structure": {"cell_A": [[3.31, 0.0, 0.0], [0.0, 17.199, 0.0], [0.0, 0.0, 50.4]], "symbols": "Se Mo Se Se Mo Se Se Mo Se Se Mo Se Se Mo Se Se Mo Se Se Mo Se Se Mo Se Se Mo Se Se Mo Se Se Mo Se Se Mo Se Se Mo Se Se Mo Se Se Mo Se Se Mo Se Se Mo Se Se Mo Se Se Mo Se Se Mo Se Se Mo Se Se Mo Se Se Mo Se Se Mo Se Ta B Ta B Ta B Ta B Ta B Ta B Ta B Ta B Ta B Ta B Ta B Ta B Ta B Ta B Ta B Ta B Ta B Ta B Ta B Ta B Ta B Ta B Ta B Ta B Ta B Ta B Ta B Ta B Ta B Ta B Ta B Ta B", "substrate_atoms": 72, "positions_from_the_learned_potential_A": [[1.66, 0.96, 6.98], [0.0, 1.91, 8.64], [1.66, 0.95, 10.29], [3.31, 1.91, 13.57], [1.66, 0.96, 15.23], [3.31, 1.91, 16.89], [1.66, 0.96, 20.13], [3.31, 1.91, 21.79], [1.66, 0.96, 23.45], [3.31, 1.94, 26.54], [1.65, 0.96, 28.18], [0.0, 1.82, 29.89], [0.0, 3.82, 6.98], [1.66, 4.78, 8.64], [0.0, 3.82, 10.29], [1.66, 4.78, 13.57], [3.31, 3.82, 15.23], [1.66, 4.78, 16.89], [3.31, 3.82, 20.13], [1.66, 4.78, 21.79], [3.31, 3.82, 23.45], [1.65, 4.81, 26.66], [3.31, 3.79, 28.28], [1.65, 4.77, 29.91], [1.66, 6.69, 6.98], [0.0, 7.64, 8.64], [1.66, 6.69, 10.29], [0.0, 7.64, 13.57], [1.66, 6.69, 15.23], [0.0, 7.64, 16.89], [1.66, 6.69, 20.13], [0.0, 7.64, 21.79], [1.66, 6.69, 23.45], [3.31, 7.72, 26.68], [1.65, 6.74, 28.31], [3.31, 7.59, 30.0], [0.0, 9.55, 6.98], [1.66, 10.51, 8.64], [0.0, 9.55, 10.29], [1.66, 10.51, 13.57], [3.31, 9.56, 15.23], [1.66, 10.51, 16.89], [3.31, 9.56, 20.13], [1.66, 10.51, 21.79], [3.31, 9.56, 23.45], [1.65, 10.52, 26.83], [3.31, 9.53, 28.44], [1.65, 10.47, 30.21], [1.66, 12.42, 6.98], [0.0, 13.38, 8.64], [1.66, 12.42, 10.29], [0.0, 13.38, 13.57], [1.66, 12.42, 15.23], [0.0, 13.38, 16.89], [1.66, 12.42, 20.13], [0.0, 13.38, 21.79], [1.66, 12.42, 23.45], [3.31, 13.25, 26.8], [1.65, 12.4, 28.51], [0.0, 13.58, 30.16], [0.0, 15.29, 6.98], [1.66, 16.24, 8.64], [0.0, 15.29, 10.29], [1.66, 16.24, 13.57], [3.31, 15.29, 15.23], [1.66, 16.24, 16.89], [3.31, 15.29, 20.13], [1.66, 16.24, 21.79], [3.31, 15.29, 23.45], [1.66, 16.21, 26.54], [3.31, 15.31, 28.23], [1.66, 16.29, 29.81], [3.3, 15.56, 43.42], [3.31, 12.88, 43.36], [1.65, 13.71, 41.93], [1.65, 16.2, 41.85], [3.3, 15.5, 40.31], [3.3, 12.97, 40.3], [1.65, 13.7, 38.74], [1.65, 16.24, 38.74], [3.31, 15.5, 37.15], [3.3, 12.97, 37.16], [1.65, 13.7, 35.57], [1.65, 16.23, 35.58], [3.31, 15.49, 33.92], [3.3, 12.98, 34.03], [1.65, 13.58, 32.37], [1.65, 16.36, 32.58], [3.3, 6.96, 43.42], [3.31, 4.28, 43.36], [1.65, 5.11, 41.93], [1.65, 7.6, 41.85], [3.3, 6.91, 40.31], [3.3, 4.37, 40.3], [1.65, 5.1, 38.74], [1.65, 7.64, 38.74], [3.3, 6.91, 37.16], [3.3, 4.37, 37.18], [1.65, 5.12, 35.62], [1.65, 7.64, 35.6], [3.31, 6.92, 33.98], [3.3, 4.43, 34.09], [1.65, 5.04, 32.48], [1.65, 7.7, 32.6], [1.65, 2.66, 43.42], [1.65, 17.18, 43.36], [3.31, 0.81, 41.93], [3.3, 3.3, 41.85], [1.65, 2.61, 40.31], [1.65, 0.07, 40.3], [3.3, 0.8, 38.74], [3.3, 3.34, 38.74], [1.65, 2.61, 37.16], [1.65, 0.07, 37.17], [3.3, 0.8, 35.59], [3.3, 3.34, 35.62], [1.65, 2.61, 33.99], [1.65, 0.12, 34.06], [3.31, 0.82, 32.46], [3.31, 3.44, 32.62], [1.65, 11.26, 43.42], [1.65, 8.58, 43.36], [3.31, 9.41, 41.93], [3.3, 11.9, 41.85], [1.65, 11.2, 40.31], [1.65, 8.67, 40.3], [3.3, 9.4, 38.74], [3.3, 11.94, 38.74], [1.65, 11.21, 37.16], [1.65, 8.68, 37.17], [3.3, 9.4, 35.58], [3.3, 11.93, 35.6], [1.65, 11.18, 33.99], [1.65, 8.72, 34.02], [3.31, 9.32, 32.29], [3.3, 11.93, 32.63]], "relaxed_positions_A": [[1.66, 0.96, 6.98], [0.0, 1.91, 8.64], [1.66, 0.95, 10.29], [3.31, 1.91, 13.57], [1.66, 0.96, 15.23], [3.31, 1.91, 16.89], [1.66, 0.96, 20.13], [3.31, 1.91, 21.79], [1.66, 0.96, 23.45], [3.31, 1.91, 26.58], [1.65, 0.92, 28.2], [-0.0, 1.81, 29.92], [0.0, 3.82, 6.98], [1.66, 4.78, 8.64], [0.0, 3.82, 10.29], [1.66, 4.78, 13.57], [3.31, 3.82, 15.23], [1.66, 4.78, 16.89], [3.31, 3.82, 20.13], [1.66, 4.78, 21.79], [3.31, 3.82, 23.45], [1.65, 4.79, 26.66], [3.31, 3.79, 28.29], [1.65, 4.75, 29.94], [1.66, 6.69, 6.98], [0.0, 7.64, 8.64], [1.66, 6.69, 10.29], [0.0, 7.64, 13.57], [1.66, 6.69, 15.23], [0.0, 7.64, 16.89], [1.66, 6.69, 20.13], [0.0, 7.64, 21.79], [1.66, 6.69, 23.45], [3.31, 7.69, 26.67], [1.65, 6.71, 28.32], [3.31, 7.62, 30.01], [0.0, 9.55, 6.98], [1.66, 10.51, 8.64], [0.0, 9.55, 10.29], [1.66, 10.51, 13.57], [3.31, 9.56, 15.23], [1.66, 10.51, 16.89], [3.31, 9.56, 20.13], [1.66, 10.51, 21.79], [3.31, 9.56, 23.45], [1.65, 10.52, 26.77], [3.31, 9.54, 28.39], [1.65, 10.46, 30.14], [1.66, 12.42, 6.98], [0.0, 13.38, 8.64], [1.66, 12.42, 10.29], [0.0, 13.38, 13.57], [1.66, 12.42, 15.23], [0.0, 13.38, 16.89], [1.66, 12.42, 20.13], [0.0, 13.38, 21.79], [1.66, 12.42, 23.45], [3.31, 13.27, 26.74], [1.65, 12.4, 28.45], [-0.0, 13.55, 30.13], [0.0, 15.29, 6.98], [1.66, 16.24, 8.64], [0.0, 15.29, 10.29], [1.66, 16.24, 13.57], [3.31, 15.29, 15.23], [1.66, 16.24, 16.89], [3.31, 15.29, 20.13], [1.66, 16.24, 21.79], [3.31, 15.29, 23.45], [1.65, 16.2, 26.54], [3.31, 15.28, 28.22], [1.65, 16.24, 29.85], [3.3, 15.58, 43.45], [3.31, 12.9, 43.39], [1.65, 13.73, 41.96], [1.65, 16.22, 41.88], [3.31, 15.53, 40.34], [3.3, 12.99, 40.33], [1.65, 13.72, 38.76], [1.65, 16.26, 38.76], [3.3, 15.52, 37.17], [3.3, 12.99, 37.18], [1.65, 13.71, 35.58], [1.65, 16.24, 35.6], [3.3, 15.51, 33.94], [3.3, 13.0, 34.04], [1.65, 13.57, 32.41], [1.65, 16.39, 32.56], [3.3, 6.98, 43.45], [3.31, 4.3, 43.39], [1.65, 5.13, 41.96], [1.65, 7.63, 41.88], [3.31, 6.93, 40.34], [3.3, 4.39, 40.33], [1.65, 5.12, 38.76], [1.65, 7.66, 38.76], [3.3, 6.93, 37.19], [3.3, 4.38, 37.21], [1.65, 5.13, 35.65], [1.65, 7.66, 35.64], [3.3, 6.92, 34.02], [3.3, 4.44, 34.11], [1.65, 5.05, 32.55], [1.65, 7.68, 32.62], [1.65, 2.68, 43.45], [1.65, 17.2, 43.39], [3.31, 0.83, 41.96], [3.31, 3.33, 41.88], [1.65, 2.63, 40.34], [1.65, 0.09, 40.33], [3.3, 0.82, 38.76], [3.31, 3.36, 38.76], [1.65, 2.62, 37.2], [1.65, 0.08, 37.2], [3.3, 0.81, 35.62], [3.3, 3.36, 35.66], [1.65, 2.62, 34.04], [1.65, 0.14, 34.08], [3.3, 0.84, 32.51], [3.3, 3.43, 32.65], [1.65, 11.28, 43.45], [1.65, 8.6, 43.39], [3.31, 9.43, 41.96], [3.31, 11.93, 41.88], [1.65, 11.23, 40.34], [1.65, 8.69, 40.33], [3.3, 9.42, 38.76], [3.31, 11.96, 38.76], [1.65, 11.22, 37.18], [1.65, 8.69, 37.19], [3.3, 9.41, 35.6], [3.3, 11.95, 35.63], [1.65, 11.19, 34.02], [1.65, 8.73, 34.04], [3.3, 9.34, 32.38], [3.3, 11.91, 32.62]], "largest_force_eV_per_A": 0.024}, "run_times": ["structure search with the learned potential PET-MAD and D3 (136 atoms): 202 s on 16 vCPUs (AMD EPYC).", "r²SCAN+rVV10 potentials and edges of a bulk crystal in our DFT code (6 atoms): 5 s on 16 vCPUs (AMD EPYC).", "HSE06 band edges of a bulk crystal in our DFT code (6 atoms): 9 s on 16 vCPUs (AMD EPYC).", "r²SCAN+rVV10 relaxation of a slab in our DFT code, 3 runs (64 to 136 atoms): 136 to 975 s each on 16 vCPUs (Intel Xeon).", "r²SCAN+rVV10 single point of a slab in our DFT code, 3 runs (64 to 136 atoms): 72 to 387 s each on 16 vCPUs (Intel Xeon)."]}